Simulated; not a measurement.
{"series": "On bare hexagonal La₂O₃(0001), a reagent converts the oxide: one La atom leaves with Cl ligands, and the rest of the reagent stays", "what_changes": "the reagent", "about": "These values are gathered from the members' own records, and the series may have further members that aren't given here. A pair of members is compared in the methods that have both. The methods disagree on it if two put it in opposite orders, each by more than any stated margin, and it's otherwise too close to tell if one is within that margin. Signs are counted likewise. A percentage is null where the mean size is within the margin. Agreement between methods doesn't show that they're right.", "quantities": [{"quantity": "the energy of the conversion, in eV", "methods_and_checks": ["A model of a step in thermal atomic layer etching. Materials and reagents are varied systematically, so this pair needn't be a known or workable etch. Each value is the energy of its equation's right side less the left, so a large positive one is a very unfavourable step. What isn't in square brackets is a gas. Each gas is the one written molecule, though some would condense or form dimers, as those of Al and Ga do strongly. A conversion counts from the free reagent and the bare surface, so it includes the binding of all that stays. The merely adsorbed reagent may lie far lower, so a negative value doesn't show that the oxide is etched. Plane-wave PAW DFT, with no zero-point terms. Learned potentials proposed the structures, r²SCAN+rVV10 converged them, and any other method is a single point on those. RPBE has no dispersion term, so can put a state that dispersion binds, as it does a large adsorbed molecule, far too high. This sort of step hasn't been checked against measurements on surfaces. With two or more ligands on the atom, one search alone can miss a far lower form. "], "members": [{"member": "AlCl₃", "note": "[surface] + AlCl₃ → [converted surface] + LaCl₃.", "r²SCAN+rVV10": 0.91, "HSE06-D3(BJ)": 1.14, "rev-vdW-DF2": 0.87, "RPBE": 0.3, "ωB97M-V": 0.96}, {"member": "HfCl₄", "note": "[surface] + HfCl₄ → [converted surface, 1 Cl] + LaCl₃.", "r²SCAN+rVV10": -0.73, "HSE06-D3(BJ)": -0.71, "rev-vdW-DF2": -0.45, "RPBE": -0.47, "ωB97M-V": -0.76}, {"member": "NbCl₅", "note": "[surface] + NbCl₅ → [converted surface, 2 Cl] + LaCl₃.", "r²SCAN+rVV10": -3.26, "HSE06-D3(BJ)": -3.54, "rev-vdW-DF2": -2.77, "RPBE": -2.81, "ωB97M-V": -3.52}, {"member": "SiCl₄", "note": "[surface] + SiCl₄ → [converted surface, 1 Cl] + LaCl₃. In the converted surface, 1 of the surface's own O has changed site. That state's energy includes this, on which the methods can differ much.", "r²SCAN+rVV10": -1.33, "HSE06-D3(BJ)": -1.34, "rev-vdW-DF2": -1.03, "RPBE": -1.4, "ωB97M-V": -1.28}, {"member": "SnCl₄", "note": "[surface] + SnCl₄ → [converted surface, 1 Cl] + LaCl₃.", "r²SCAN+rVV10": 0.48, "HSE06-D3(BJ)": 0.61, "rev-vdW-DF2": 0.74, "RPBE": 0.67, "ωB97M-V": 0.58}, {"member": "TaCl₅", "note": "[surface] + TaCl₅ → [converted surface, 2 Cl] + LaCl₃.", "r²SCAN+rVV10": -3.33, "HSE06-D3(BJ)": -3.49, "rev-vdW-DF2": -2.81, "RPBE": -2.81, "ωB97M-V": -3.51}, {"member": "TiCl₄", "note": "[surface] + TiCl₄ → [converted surface, 1 Cl] + LaCl₃.", "r²SCAN+rVV10": -0.64, "HSE06-D3(BJ)": -0.75, "rev-vdW-DF2": -0.38, "RPBE": -0.65, "ωB97M-V": -0.73}, {"member": "WCl₆", "note": "[surface] + WCl₆ → [converted surface, 3 Cl] + LaCl₃.", "r²SCAN+rVV10": -6.02, "HSE06-D3(BJ)": -6.35, "rev-vdW-DF2": -5.22, "RPBE": -5.18, "ωB97M-V": -6.48}], "agreement": {"margin": 0.03, "all methods but RPBE": {"on_each_member's_sign": {"agree": 8, "disagree": 0}, "on_each_pair's_order": {"agree": 26, "disagree": 2}}, "all methods": {"on_each_member's_sign": {"agree": 8, "disagree": 0}, "on_each_pair's_order": {"agree": 25, "disagree": 3}}, "HSE06-D3(BJ) against r²SCAN+rVV10": {"on_each_member's_sign": {"agree": 8, "disagree": 0}, "on_each_pair's_order": {"agree": 26, "disagree": 2}, "mean_difference": -0.0638, "mean_absolute_difference_as_percent_of_the_mean_size": 7.6, "mean_absolute_difference_in_changes_between_members_as_percent_of_their_mean_size": 8.7}, "rev-vdW-DF2 against r²SCAN+rVV10": {"on_each_member's_sign": {"agree": 8, "disagree": 0}, "on_each_pair's_order": {"agree": 28, "disagree": 0}, "mean_difference": 0.359, "mean_absolute_difference_as_percent_of_the_mean_size": 17.7, "mean_absolute_difference_in_changes_between_members_as_percent_of_their_mean_size": 10.4}, "ωB97M-V against r²SCAN+rVV10": {"on_each_member's_sign": {"agree": 8, "disagree": 0}, "on_each_pair's_order": {"agree": 26, "disagree": 0, "too_close_to_tell": 2}, "mean_difference": -0.103, "mean_absolute_difference_as_percent_of_the_mean_size": 7.3, "mean_absolute_difference_in_changes_between_members_as_percent_of_their_mean_size": 8.2}, "RPBE against r²SCAN+rVV10": {"on_each_member's_sign": {"agree": 8, "disagree": 0}, "on_each_pair's_order": {"agree": 25, "disagree": 2, "too_close_to_tell": 1}, "mean_difference": 0.196, "mean_absolute_difference_as_percent_of_the_mean_size": 17.7, "mean_absolute_difference_in_changes_between_members_as_percent_of_their_mean_size": 19.1}}}]}